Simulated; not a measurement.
{"material": "P-4m2 InGaP₂(112) [zincblende (110)] on R3c BiFeO₃(11-20)", "family": "junctions of semiconductors and insulators", "design": {"substrate": "BiFeO3", "film": "InGaP2", "fit": 1}, "method": "One abrupt interface between two stoichiometric slabs in vacuum, at 0 K, with the film strained to the substrate. Indices are on the axes of each space group's standard setting. Each crystal was relaxed beforehand in r²SCAN+rVV10 in VASP. The learned potential PET-MAD ranked its faces and endings, and with D3 chose the arrangement, and but for magnetic metals and some other magnets set the film's thinning and inner displacements and each slab's far face, which DFT holds as they are. r²SCAN+rVV10 in our DFT code (PAW, 480 eV, dipole correction) relaxed up to 6 Å on each side of the interface, and the same atoms of each slab alone, for up to three pairs of endings. The values are those of the pair with the highest work of separation less the cost of its two cuts, which is the potential's less what the bare slabs gain in DFT. Band edges are those of the unstrained bulk crystals in HSE06, plus any spin–orbit shift from r²SCAN in VASP, lined up by the atoms' potentials in each slab's middle, and followed to the interface along any field there.", "check_against_measurements": {"summary": "The valence offsets were compared with published measurements on 103 pairs, whatever face was measured, and the conduction offsets on 40, many of them derived from measured gaps. They were 0.91 and 0.93 eV off (root mean square). Half of the valence offsets were within 0.38 eV, but 19 missed by over 1 eV, and the worst by 3.9 eV. Sorted afterwards, those with a face that is said to be made neutral by a partly filled plane, or with a warning of a field, did no better than predicting no change, and those with a gap of over 6 eV were about 1.2 eV off. The work and the dipole are unchecked. About a fifth of the library was added after this comparison: most of its magnets, ordered alloys and semimetals, every crystal of over 24 atoms, and those with Pr, Nd or a noble gas.", "properties": {"valence offset": {"bar": "missed, with a mean error in a change of 0.92 eV, against a bar of 0.35 and 1.76 for predicting no change", "least_change_taken_as_resolved": "0.95 eV"}, "conduction offset": {"bar": "missed, with a mean error in a change of 0.70 eV, against a bar of 0.35 and 1.42 for predicting no change", "least_change_taken_as_resolved": "0.95 eV"}}}, "known_limit": "Our DFT code often warns that a k-mesh, which is shifted off Γ, lacks the crystal's symmetry. For 107 bulk crystals with that warning, the HSE06 gaps were within 0.1 eV of VASP's. Its effect on the slabs is untested.", "warnings": ["HSE06 can miss a magnet's gap by over 1 eV. It makes those of iron(III)'s and chromium(III)'s oxides too wide, and those of manganese(II)'s compounds too narrow.", "InGaP₂ is a small ordered cell, which stands for a crystal whose mixed atoms are usually disordered. Its gap and band edges may differ from a random one's by a few tenths of an eV.", "Nothing tests how far the two crystals would react in time, or whether this interface could be grown. Other faces, endings or oxygen contents can give very different values."], "caution": "Some of these results are doubtful; see the notes after them.", "substrate": {"formula": "BiFeO3", "space_group": "R3c", "lattice_lengths_A": [5.558, 5.558, 13.717], "face": "(11-20)", "cells_in_the_ending": 1, "outer_planes_before_relaxing": "O, O at 0.4 Å, O at 1.1 Å, Bi₂Fe₂ at 1.5 Å (the cut goes through a plane of O₃, and leaves it partly filled, with O)", "on_the_relaxed_bare_face": "each element's outermost atom lies at a depth of 0.0 Å for O, 1.1 Å for Bi and 1.5 Å for Fe", "space_group_note": "The group is that without the spins. The cell was relaxed in a magnetic order of lower symmetry.", "hse06_gap_eV": 3.38, "r2scan_rvv10_gap_without_spin_orbit_coupling_eV": 1.89, "spin_orbit_coupling_included": false, "bare_ionisation_energy_eV": 7.32, "bare_electron_affinity_eV": 3.94}, "film": {"formula": "InGaP2", "space_group": "P-4m2", "lattice_lengths_A": [3.985, 3.985, 5.709], "face": "(112)", "cells_in_the_ending": 1, "outer_planes_before_relaxing": "InGaP₂, InGaP₂ at 2.1 Å", "on_the_relaxed_bare_face": "each element's outermost atom lies at a depth of 0.0 Å for P, 0.7 Å for In and 0.8 Å for Ga", "note": "The lattice lengths are the unstrained crystal's, and the bare levels the strained film's.", "hse06_gap_eV": 1.78, "r2scan_rvv10_gap_without_spin_orbit_coupling_eV": 1.39, "spin_orbit_coupling_included": true, "bare_ionisation_energy_eV": 5.53, "bare_electron_affinity_eV": 3.75}, "fit": "1 cell of InGaP₂(112) on 1 of BiFeO₃(11-20), with [1-10] along [1-10-1], in 44.0 Å² and 114 atoms; the film is strained by −0.8% and −1.9% in the plane and +0.9% along its normal", "values": {"valence_offset_eV": 1.56, "conduction_offset_eV": -0.04, "work_of_separation_J_per_m2": 1.42, "shortest_distance_across_A": 1.87, "interface_dipole_eV": -0.23, "alignment": "between types I and II, as the two conduction edges are nearly level"}, "standard_errors": {"work_of_separation_J_per_m2": 0.02, "valence_offset_eV": 0.1, "conduction_offset_eV": 0.1, "interface_dipole_eV": 0.13}, "definitions": {"valence_offset_eV": "The film's valence edge less the substrate's.", "conduction_offset_eV": "The film's conduction edge less the substrate's.", "work_of_separation_J_per_m2": "The energy to part the interface into two relaxed slabs, with the film still strained.", "shortest_distance_across_A": "The shortest distance between an atom of the substrate and one of the film.", "interface_dipole_eV": "How far joining raises the film's levels against the substrate's, from where a common vacuum level puts them.", "standard_errors": "Rough allowances for tied endings, a field in a slab, charge in r²SCAN's bands or a semimetal's gap on the k-mesh. They aren't statistical, and leave out the method's own error."}, "search": ["the learned potential PET-MAD, with D3's dispersion, relaxed 48 placings of 3 pairs of endings, and has a work of separation of 1.39 J/m² for this one", "BiFeO₃ ends, before relaxing and in one cell of its face, in O, O at 0.4 Å, O at 1.1 Å, Bi₂Fe₂ at 1.5 Å (the cut goes through a plane of O₃, and leaves it partly filled, with O)", "InGaP₂ ends, before relaxing and in one cell of its face, in InGaP₂, InGaP₂ at 2.1 Å", "InGaP₂'s indices are on its ordered cell's axes, and its (112) is the (110) face of its parent zincblende", "the potential has no spin, and was given Ga in place of Fe"], "other_endings": ["in the same DFT with BiFeO₃ ending in O, O at 0.4 Å, O at 1.3 Å, Bi₂Fe₂ at 1.7 Å (the cut goes through a plane of O₂, and leaves it partly filled, with O), which ranks 0.02 J/m² behind: valence offset +1.76 eV, conduction offset +0.16 eV, dipole +0.03 eV and work of separation 1.38 J/m², with a bare ionisation energy of 7.26 eV for BiFeO₃ and Ga–O nearest across (its joined cell's furthest atom, of Bi, moved 0.66 Å)", "in the same DFT with BiFeO₃ ending in O₂, O at 0.9 Å, Bi₂Fe₂ at 1.3 Å, O at 1.7 Å (the cut goes through a plane of O₃, and leaves it partly filled, with O₂), which ranks 0.17 J/m² behind: valence offset +1.55 eV, conduction offset −0.05 eV, dipole +0.74 eV and work of separation 1.12 J/m², with a bare ionisation energy of 6.34 eV for BiFeO₃ and P–O nearest across (its joined cell's furthest atom, of Bi, moved 1.13 Å; less sure, for a rearranged bare slab)", "another pair of endings ties with the first, in this ranking or in the potential's alone, so its values could have come first"], "bonding": "shortest distance across 1.87 Å (Ga–O, the film's atom first); contacts within 1.17 times their covalent radii and 0.7 Å of both atoms' shortest: Ga–O 2.3 per nm² at 1.87 Å, In–O 2.3 per nm² at 2.14 Å, P–Fe 2.3 per nm² at 2.79 Å, P–Bi 2.3 per nm² at 2.87 Å", "magnetism": ["bulk BiFeO₃ is antiferromagnetic, with 4.0 µB on Fe, which came lowest from 6 collinear starts in VASP's r²SCAN before it was relaxed, by 89 meV for each magnetic atom; longer and non-collinear orders weren't tried, and the real crystal's may differ", "in our DFT code's spheres, which differ from VASP's, its magnetic atoms nearest the interface have 3.6 µB on Fe, against 3.5 to 3.7 µB on Fe at the bare face; inside the slab they have 3.7 µB on Fe", "BiFeO₃'s cells are counted as magnetic ones, and its slab's moments needn't cancel", "BiFeO₃'s edges leave out spin–orbit coupling", "with spins started as in the bulk, the joined cell has 0.0 µB, and its parts 0.0"], "moments_of_the_structures_atoms_bohr_magnetons": [-0.18, 0.09, -0.06, 0.0, -0.0, 3.6, -3.5, 0.11, -0.01, 0.07, 0.03, -0.06, -0.07, -0.0, 0.0, 3.69, -3.69, 0.06, 0.05, 0.06, -0.08, -0.06, -0.06, -0.0, 0.0, 3.73, -3.74, 0.07, 0.07, 0.07, -0.06, -0.06, -0.06, -0.0, 0.0, 3.74, -3.74, 0.06, 0.06, 0.06, -0.07, -0.07, -0.06, -0.0, 0.0, 3.72, -3.74, 0.06, 0.07, 0.08, -0.06, -0.05, -0.04, -0.0, -0.0, 3.72, -3.7, 0.07, 0.07, -0.0, -0.07, 0.05, -0.09, -0.0, -0.0, 3.65, -3.62, 0.05, -0.1, 0.09, -0.0, -0.0, -0.0, 0.0, -0.0, -0.0, -0.0, -0.0, 0.0, -0.0, 0.0, -0.0, 0.0, -0.0, -0.0, -0.0, -0.0, 0.0, -0.0, 0.0, 0.0, -0.0, -0.0, -0.0, 0.0, -0.0, 0.0, -0.0, 0.0, 0.0, -0.0, -0.0, -0.0, -0.0, -0.0, -0.0, -0.0, -0.01, 0.0, -0.0, 0.01, 0.0, 0.0, -0.03], "structure": {"cell_A": [[5.586, 0.0, 0.0], [0.056, 7.88, 0.0], [0.0, 0.0, 56.0]], "symbols": "O O O Bi Bi Fe Fe O O O O O O Bi Bi Fe Fe O O O O O O Bi Bi Fe Fe O O O O O O Bi Bi Fe Fe O O O O O O Bi Bi Fe Fe O O O O O O Bi Bi Fe Fe O O O O O O Bi Bi Fe Fe O O O P In Ga P P In Ga P P In Ga P P In Ga P P In Ga P P In Ga P P In Ga P P In Ga P P In Ga P P In Ga P P In Ga P", "substrate_atoms": 70, "positions_from_the_learned_potential_A": [[1.24, 6.65, 7.55], [1.95, 2.04, 7.9], [0.56, 4.12, 8.55], [2.81, 3.88, 8.8], [2.51, 0.03, 8.54], [0.45, 2.3, 9.16], [0.47, 5.92, 9.04], [0.59, 0.46, 9.47], [2.13, 5.9, 10.04], [4.46, 2.7, 10.14], [1.82, 2.82, 10.47], [4.9, 6.09, 10.48], [3.37, 0.31, 11.31], [0.01, 0.08, 11.69], [5.61, 4.1, 11.77], [3.13, 6.19, 11.63], [3.16, 2.2, 11.67], [3.43, 4.31, 12.09], [4.88, 2.17, 12.79], [1.76, 6.55, 12.95], [4.55, 6.59, 13.15], [2.11, 2.11, 13.3], [0.61, 4.24, 14.04], [2.86, 3.97, 14.42], [2.83, 0.03, 14.42], [0.33, 2.19, 14.42], [0.36, 6.13, 14.42], [0.58, 0.3, 14.81], [2.14, 6.05, 15.55], [4.52, 2.65, 15.69], [1.73, 2.65, 15.93], [4.93, 6.05, 16.08], [3.37, 0.3, 16.82], [0.04, 0.03, 17.2], [0.07, 3.97, 17.2], [3.15, 6.13, 17.2], [3.13, 2.19, 17.2], [3.4, 4.24, 17.59], [4.9, 2.11, 18.33], [1.76, 6.59, 18.47], [4.55, 6.59, 18.71], [2.11, 2.11, 18.86], [0.61, 4.24, 19.6], [2.86, 3.97, 19.98], [2.83, 0.03, 19.98], [0.33, 2.19, 19.98], [0.36, 6.13, 19.98], [0.58, 0.3, 20.36], [2.14, 6.05, 21.11], [4.54, 2.56, 21.26], [1.75, 2.59, 21.48], [4.91, 6.1, 21.61], [3.42, 0.32, 22.4], [0.04, 0.14, 22.65], [0.06, 4.02, 22.66], [3.19, 6.13, 22.72], [3.15, 2.23, 22.77], [3.43, 4.25, 23.11], [4.92, 2.11, 23.9], [1.82, 6.69, 23.96], [4.57, 6.6, 24.27], [2.2, 1.93, 24.4], [0.66, 4.24, 24.88], [2.88, 4.1, 25.84], [2.93, 7.85, 25.5], [0.54, 2.2, 25.32], [0.46, 6.08, 25.32], [0.65, 0.34, 25.95], [1.96, 5.99, 26.48], [1.36, 2.89, 26.9], [4.47, 6.1, 48.45], [5.56, 3.98, 47.77], [5.48, 0.13, 47.71], [4.21, 1.96, 48.28], [1.67, 0.17, 46.2], [3.16, 5.99, 46.25], [3.11, 2.05, 46.16], [1.72, 3.94, 46.0], [4.49, 2.11, 44.2], [0.3, 0.03, 44.08], [0.31, 4.01, 44.07], [4.47, 5.88, 44.05], [1.72, 4.07, 42.17], [3.12, 2.0, 42.09], [3.14, 5.94, 42.08], [1.74, 7.83, 42.0], [4.52, 6.01, 40.15], [0.34, 3.94, 40.06], [0.31, 0.01, 40.06], [4.49, 1.89, 39.97], [1.69, 0.07, 38.13], [3.15, 5.89, 38.04], [3.12, 1.95, 38.04], [1.71, 3.84, 37.95], [4.49, 2.02, 36.1], [0.37, 7.83, 36.02], [0.34, 3.9, 36.01], [4.52, 5.78, 35.93], [1.71, 3.96, 34.08], [3.12, 1.9, 34.0], [3.14, 5.84, 33.99], [1.74, 7.73, 33.91], [4.45, 5.93, 32.01], [0.29, 3.89, 32.03], [0.36, 7.75, 31.97], [4.52, 1.78, 31.91], [1.74, 7.84, 30.03], [3.18, 5.79, 29.76], [3.08, 1.85, 30.02], [1.76, 3.75, 30.03], [4.18, 1.98, 27.98], [0.15, 0.02, 28.04], [0.27, 3.59, 28.27], [4.72, 5.59, 27.73]], "relaxed_positions_A": [[1.24, 6.65, 7.55], [1.95, 2.04, 7.9], [0.56, 4.12, 8.55], [2.81, 3.88, 8.8], [2.51, 0.03, 8.54], [0.45, 2.3, 9.16], [0.47, 5.92, 9.04], [0.59, 0.46, 9.47], [2.13, 5.9, 10.04], [4.46, 2.7, 10.14], [1.82, 2.82, 10.47], [4.9, 6.09, 10.48], [3.37, 0.31, 11.31], [0.01, 0.08, 11.69], [5.61, 4.1, 11.77], [3.13, 6.19, 11.63], [3.16, 2.2, 11.67], [3.43, 4.31, 12.09], [4.88, 2.17, 12.79], [1.76, 6.55, 12.95], [4.55, 6.59, 13.15], [2.11, 2.11, 13.3], [0.61, 4.24, 14.04], [2.86, 3.97, 14.42], [2.83, 0.03, 14.42], [0.33, 2.19, 14.42], [0.36, 6.13, 14.42], [0.58, 0.3, 14.81], [2.14, 6.05, 15.55], [4.52, 2.65, 15.69], [1.73, 2.65, 15.93], [4.93, 6.05, 16.08], [3.37, 0.3, 16.82], [0.04, 0.03, 17.2], [0.07, 3.97, 17.2], [3.15, 6.13, 17.2], [3.13, 2.19, 17.2], [3.4, 4.24, 17.59], [4.9, 2.11, 18.33], [1.76, 6.59, 18.47], [4.55, 6.59, 18.71], [2.11, 2.11, 18.86], [0.61, 4.24, 19.6], [2.86, 3.97, 19.98], [2.83, 0.03, 19.98], [0.33, 2.19, 19.98], [0.36, 6.13, 19.98], [0.58, 0.3, 20.36], [2.14, 6.05, 21.11], [4.51, 2.6, 21.23], [1.74, 2.63, 21.48], [4.92, 6.07, 21.63], [3.4, 0.31, 22.33], [0.01, 0.12, 22.69], [0.03, 4.01, 22.69], [3.16, 6.12, 22.74], [3.12, 2.24, 22.79], [3.42, 4.25, 23.11], [4.91, 2.08, 23.88], [1.77, 6.69, 23.99], [4.53, 6.65, 24.3], [2.13, 1.9, 24.38], [0.47, 4.23, 24.94], [3.02, 4.14, 25.98], [2.9, 7.86, 25.52], [0.54, 2.25, 25.35], [0.43, 6.06, 25.37], [0.64, 0.35, 26.0], [2.01, 5.98, 26.51], [1.46, 2.97, 26.94], [4.47, 6.1, 48.5], [5.56, 3.98, 47.81], [5.49, 0.12, 47.75], [4.21, 1.96, 48.33], [1.68, 0.17, 46.24], [3.16, 5.99, 46.29], [3.11, 2.04, 46.21], [1.73, 3.94, 46.05], [4.49, 2.11, 44.25], [0.31, 0.03, 44.12], [0.32, 4.01, 44.12], [4.48, 5.88, 44.09], [1.72, 4.06, 42.21], [3.13, 2.0, 42.13], [3.15, 5.94, 42.13], [1.74, 7.83, 42.04], [4.53, 6.01, 40.19], [0.35, 3.94, 40.11], [0.31, 0.01, 40.1], [4.5, 1.89, 40.02], [1.69, 0.07, 38.17], [3.15, 5.89, 38.09], [3.12, 1.95, 38.08], [1.72, 3.84, 38.0], [4.5, 2.02, 36.15], [0.38, 7.83, 36.06], [0.34, 3.9, 36.06], [4.52, 5.78, 35.97], [1.72, 3.96, 34.12], [3.13, 1.89, 34.04], [3.15, 5.84, 34.04], [1.74, 7.72, 33.95], [4.46, 5.94, 32.05], [0.28, 3.88, 32.09], [0.38, 7.75, 32.01], [4.52, 1.77, 31.93], [1.74, 7.84, 30.04], [3.19, 5.8, 29.82], [3.1, 1.85, 30.04], [1.78, 3.76, 30.11], [4.22, 2.02, 27.99], [0.14, 0.02, 28.06], [0.35, 3.59, 28.32], [4.74, 5.55, 27.8]], "largest_force_eV_per_A": 0.079}, "notes_on_the_results": {"warnings": ["BiFeO₃'s bare levels, and so the dipole, are those of its partly filled plane, and may be far from a real surface's. So may the line-up, where the crystals hardly bond."]}, "run_times": ["structure search with the learned potential PET-MAD and D3 (114 atoms): 795 s on 16 vCPUs (AMD EPYC).", "r²SCAN+rVV10 potentials and edges of a bulk crystal in our DFT code, 2 runs (4 to 10 atoms): 5 to 40 s each on 16 vCPUs (AMD EPYC).", "HSE06 band edges of a bulk crystal in our DFT code, 2 runs (4 to 10 atoms): 8 to 28 s each on 16 vCPUs (AMD EPYC).", "r²SCAN+rVV10 relaxation of a slab in our DFT code, 8 runs (44 to 114 atoms): 47 to 1,782 s each on 16 vCPUs (Intel Xeon).", "r²SCAN+rVV10 single point of a slab in our DFT code, 7 runs (44 to 114 atoms): 32 to 761 s each on 16 vCPUs (Intel Xeon)."]}